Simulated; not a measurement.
{"series": "Adsorption of the compounds SiX4 on θ-TaN(0001), with a full layer of NH in the places of the next N, beyond DFT", "what_changes": "the ligands", "about": "These values are gathered from the members' own records, and the series may have further members that aren't given here. A pair of members is compared in the methods that have both. The methods disagree on it if two put it in opposite orders, each by more than any stated margin, and it's otherwise too close to tell if one is within that margin. Signs are counted likewise. A percentage is null where the mean size is within the margin. Agreement between methods doesn't show that they're right.", "quantities": [{"quantity": "adsorption energy, in eV", "methods_and_checks": ["Plane-wave PAW DFT, with one adsorbate in a periodic slab's cell. A learned potential proposed the poses, r²SCAN+rVV10 relaxed the best, and the other functionals took its lowest structure, which they relaxed again on metals and left as it was elsewhere, so another form may be lower in them. Each value is for the lowest structure found in which the adsorbate stays whole, counted from the clean slab and the free adsorbate, and is negative for binding. A member that reacted in every start, or in effect in its lowest structure, is missing. Reactions weren't searched for and no barrier was calculated, so a member with no remark on a lower product may be only metastable too. Members can also differ in their cell, as each one's coverage shows, and unlike surfaces in their slab's thickness and in how fully they're ended. The methods beyond DFT are single points on r²SCAN+rVV10's structures. The RPA takes the whole slab and PBEsol's orbitals, and rSE adds renormalised single excitations. A CCSD(T)-corrected value is RPA+rSE's on the slab, or failing that r²SCAN+rVV10's, plus CCSD(T)'s difference from it on a capped cluster."], "members": [{"member": "SiH4", "note": "1.1 per nm²; no bond to the surface; in r²SCAN+rVV10 its class is unchecked against measurements; in RPA its class is unchecked against measurements", "RPA": -0.16, "r²SCAN+rVV10": -0.22, "rev-vdW-DF2": -0.2, "vdW-DF2": -0.22}, {"member": "SiCl4", "note": "1.1 per nm²; no bond to the surface; in r²SCAN+rVV10 its class is unchecked against measurements; in RPA its class is unchecked against measurements", "RPA": -0.33, "r²SCAN+rVV10": -0.42, "rev-vdW-DF2": -0.36, "vdW-DF2": -0.4}], "agreement": {"margin": 0.05, "all methods": {"on_each_member's_sign": {"agree": 2, "disagree": 0}, "on_each_pair's_order": {"agree": 1, "disagree": 0}}, "r²SCAN+rVV10 against RPA": {"on_each_member's_sign": {"agree": 2, "disagree": 0}, "on_each_pair's_order": {"agree": 1, "disagree": 0}, "mean_difference": -0.075, "mean_absolute_difference_as_percent_of_the_mean_size": 30.6, "mean_absolute_difference_in_changes_between_members_as_percent_of_their_mean_size": 17.6}, "rev-vdW-DF2 against RPA": {"on_each_member's_sign": {"agree": 2, "disagree": 0}, "on_each_pair's_order": {"agree": 1, "disagree": 0}, "mean_difference": -0.035, "mean_absolute_difference_as_percent_of_the_mean_size": 14.3, "mean_absolute_difference_in_changes_between_members_as_percent_of_their_mean_size": 5.9}, "vdW-DF2 against RPA": {"on_each_member's_sign": {"agree": 2, "disagree": 0}, "on_each_pair's_order": {"agree": 1, "disagree": 0}, "mean_difference": -0.065, "mean_absolute_difference_as_percent_of_the_mean_size": 26.5, "mean_absolute_difference_in_changes_between_members_as_percent_of_their_mean_size": 5.9}}}]}